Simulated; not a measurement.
{"formula": "Fr3PoF8", "space_group": "I-42m", "property": "orbital make-up of the electronic states", "method": {"name": "r²SCAN, with Löwdin's projections of the states", "program": "our DFT code", "known_error": "In our tests on 61 crystals, our DFT code and VASP agreed within 0.05 eV on a centre and 1 point on a share nine times in ten, but another choice of orbitals often changes a share by 10 to 60% of itself, and typically moves a centre by 0.1 eV, or by 0.3 for an early metal's d and 0.7 for a metal's p."}, "notes": ["Our DFT code projects the states on free atoms' orbitals, made orthogonal by Löwdin's method, and our own script averages over energy, so counts and shares are approximate.", "A shell's centre is the mean energy of the middle 80% of its filled states, over all its element's atoms, and its marks are the means around their 10% and 90% points. Its count includes its share of the bonds, so a formally empty shell has one too.", "What a shell has below the lowest energy that is counted, as in the 2s bands of N, O and F, is left out, so its count can be short.", "Energies are from the Fermi level, and states are counted down to −12 eV. A shell may have gaps between its marks, so its centre is a mean and needn't be a level. Weight in a distant band can pull a mark far out, and the centre too.", "Densities of states are of both spins, and are converged to about 5%, except beside narrow peaks and in dips. Those at the Fermi level are averaged over about 0.1 eV, so beside a steep edge they take in its tail.", "The empty d shell of Fr isn't projected on, though those of Ca, Sr and Ba are. So the other atoms' figures take in part of that weight, and can read up to about a fifth higher than they would beside one of those three.", "The rest of the states lies in shells that aren't named, such as most elements' outer s, or in no orbital, as between the atoms. Most metals' empty p shells aren't projected on, so their neighbours' counts and shares take in part of that weight.", "These states are calculated without spin–orbit coupling, which would split Po 6p.", "The remaining notes are on the crystal's structure and ground state.", "Nearly all the compounds of Fr and Po from which the hull is built are copies of like elements' compounds, so a missing competing phase is likelier than usual.", "Without a U, r²SCAN can turn an insulating oxide or halide with moments into a metal.", "r²SCAN can give a metal moments that are too large, or that the real one lacks, and can choose the wrong order."], "caution": "The crystal's structure or ground state is in some doubt; see the notes after the results.", "values": {"filled_shells": {"Po 6p": {"electrons_per_atom": 1.2, "centre_eV": -5.0, "lower_mark_eV": -5.6, "upper_mark_eV": -4.5}, "F 2p": {"electrons_per_atom": 5.7, "centre_eV": -2.54, "lower_mark_eV": -4.8, "upper_mark_eV": -1.4}}, "states_at_the_fermi_level_per_eV_per_atom": 0.038, "mean_states_per_eV_per_atom_in_ranges_from_the_fermi_level": {"−1.5 to 0 eV": 0.31, "−0.3 to 0 eV": 0.25, "0 to 0.3 eV": 0.045, "0 to 1.5 eV": 0.056}, "shares_at_the_fermi_level_percent": {"F 2p": 74, "the rest": 26}, "states_at_the_fermi_level_per_eV_per_atom_of_its_element": {"Po 6p": 0.0, "F 2p": 0.042}}, "structure": {"cell": {"a": 7.417, "c": 9.447}, "sites": [["Fr", "2a", 0, 0, 0], ["Fr", "4d", 0, 0.5, 0.25], ["Po", "2b", 0, 0, 0.5], ["F", "8i", 0.1207, 0.1207, 0.3133], ["F", "8i", 0.1968, 0.1968, 0.5646]], "relaxed_in": "r²SCAN", "starting_structure": "a guess, made by putting other elements into another crystal's structure, with its cell estimated from like compounds, by learned potentials and a fit to DFT's volumes"}, "ground_state": {"method": "r²SCAN", "program": "our DFT code", "energy_above_hull_meV_per_atom": 0, "magnetic_order": "ferromagnetic", "kind_of_order_is_decided_in_this_method": false}, "notes_on_the_results": {"notes": ["Within 1.5 eV of the Fermi level the density of states, per eV and atom and averaged over about 0.1 eV, is highest (1.31) at −1.25 eV. Within 1.5 eV of the Fermi level it is lowest (0.000) at the upper end of that range.", "The remaining notes are on the crystal's structure and ground state.", "The magnetic order is undecided, since a rougher run with opposed spins, which are slight within the atomic spheres, ended near or below parallel spins and wasn't followed up."]}, "run_times": {"this_property": ["Our DFT code, r²SCAN single point with density of states (12 atoms, 7×7×7 k-mesh, 13×13×13 k-mesh for the density of states, spin-polarised): 1.9 min on 16 vCPUs (AMD EPYC)."]}}